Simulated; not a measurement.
{"material": "P-4m2 Si₃Ge(112) [diamond structure (110)] on F-43m ScNiBi(110)", "family": "junctions of semiconductors and insulators", "design": {"substrate": "ScNiBi", "film": "Si3Ge", "fit": 1}, "method": "One abrupt interface between two stoichiometric slabs in vacuum, at 0 K, with the film strained to the substrate. Indices are on the axes of each space group's standard setting. Each crystal was relaxed beforehand in r²SCAN+rVV10 in VASP. The learned potential PET-MAD ranked its faces and endings, and with D3 chose the arrangement, and but for magnetic metals and some other magnets set the film's thinning and inner displacements and each slab's far face, which DFT holds as they are. r²SCAN+rVV10 in our DFT code (PAW, 480 eV, dipole correction) relaxed up to 6 Å on each side of the interface, and the same atoms of each slab alone, for up to three pairs of endings. The values are those of the pair with the highest work of separation less the cost of its two cuts, which is the potential's less what the bare slabs gain in DFT. Band edges are those of the unstrained bulk crystals in HSE06, plus any spin–orbit shift from r²SCAN in VASP, lined up by the atoms' potentials in each slab's middle, and followed to the interface along any field there.", "check_against_measurements": {"summary": "The valence offsets were compared with published measurements on 103 pairs, whatever face was measured, and the conduction offsets on 40, many of them derived from measured gaps. They were 0.91 and 0.93 eV off (root mean square). Half of the valence offsets were within 0.38 eV, but 19 missed by over 1 eV, and the worst by 3.9 eV. Sorted afterwards, those with a face that is said to be made neutral by a partly filled plane, or with a warning of a field, did no better than predicting no change, and those with a gap of over 6 eV were about 1.2 eV off. The work and the dipole are unchecked. About a fifth of the library was added after this comparison: most of its magnets, ordered alloys and semimetals, every crystal of over 24 atoms, and those with Pr, Nd or a noble gas.", "properties": {"valence offset": {"bar": "missed, with a mean error in a change of 0.92 eV, against a bar of 0.35 and 1.76 for predicting no change", "least_change_taken_as_resolved": "0.95 eV"}, "conduction offset": {"bar": "missed, with a mean error in a change of 0.70 eV, against a bar of 0.35 and 1.42 for predicting no change", "least_change_taken_as_resolved": "0.95 eV"}}}, "known_limit": "Our DFT code often warns that a k-mesh, which is shifted off Γ, lacks the crystal's symmetry. For 107 bulk crystals with that warning, the HSE06 gaps were within 0.1 eV of VASP's. Its effect on the slabs is untested.", "warnings": ["Spin–orbit coupling may close or invert ScNiBi's gap, which these edges don't allow for, so they may be out by a few tenths of an eV.", "Si₃Ge is a small ordered cell, which stands for a crystal whose mixed atoms are usually disordered. Its gap and band edges may differ from a random one's by a few tenths of an eV.", "Nothing tests how far the two crystals would react in time, or whether this interface could be grown. Other faces, endings or oxygen contents can give very different values."], "caution": "Some of these results are doubtful; see the notes after them.", "substrate": {"formula": "ScNiBi", "space_group": "F-43m", "lattice_lengths_A": [6.195, 6.195, 6.195], "face": "(110)", "cells_in_the_ending": 1, "outer_planes_before_relaxing": "ScNiBi, ScNiBi at 2.2 Å", "on_the_relaxed_bare_face": "each element's outermost atom lies at a depth of 0.0 Å for Bi, 0.3 Å for Sc and 0.4 Å for Ni", "hse06_gap_eV": 0.2, "r2scan_rvv10_gap_without_spin_orbit_coupling_eV": 0.26, "spin_orbit_coupling_included": true, "bare_ionisation_energy_eV": 3.84, "bare_electron_affinity_eV": 3.63}, "film": {"formula": "Si3Ge", "space_group": "P-4m2", "lattice_lengths_A": [3.868, 3.868, 5.496], "face": "(112)", "cells_in_the_ending": 1, "outer_planes_before_relaxing": "Si₃Ge, Si₃Ge at 2.0 Å", "on_the_relaxed_bare_face": "each element's outermost atom lies at a depth of 0.0 Å for Ge and 0.2 Å for Si", "note": "The lattice lengths are the unstrained crystal's, and the bare levels the strained film's.", "hse06_gap_eV": 0.82, "r2scan_rvv10_gap_without_spin_orbit_coupling_eV": 0.47, "spin_orbit_coupling_included": true, "bare_ionisation_energy_eV": 5.23, "bare_electron_affinity_eV": 4.41}, "fit": "2 cells of Si₃Ge(112) on 3 of ScNiBi(110), with [11-1] along [1-1-2], in 81.4 Å² and 203 atoms; the film is strained by −1.9% and −2.1% in the plane and +1.3% along its normal", "values": {"valence_offset_eV": -0.27, "conduction_offset_eV": 0.35, "work_of_separation_J_per_m2": 2.06, "shortest_distance_across_A": 2.26, "interface_dipole_eV": 1.13, "alignment": "straddling (type I), with the lower conduction edge in ScNiBi and the higher valence edge in ScNiBi"}, "standard_errors": {}, "definitions": {"valence_offset_eV": "The film's valence edge less the substrate's.", "conduction_offset_eV": "The film's conduction edge less the substrate's.", "work_of_separation_J_per_m2": "The energy to part the interface into two relaxed slabs, with the film still strained.", "shortest_distance_across_A": "The shortest distance between an atom of the substrate and one of the film.", "interface_dipole_eV": "How far joining raises the film's levels against the substrate's, from where a common vacuum level puts them."}, "search": ["the learned potential PET-MAD, with D3's dispersion, relaxed 32 placings, and has a work of separation of 2.04 J/m² for this one", "ScNiBi ends, before relaxing and in one cell of its face, in ScNiBi, ScNiBi at 2.2 Å", "Si₃Ge ends, before relaxing and in one cell of its face, in Si₃Ge, Si₃Ge at 2.0 Å", "Si₃Ge's indices are on its ordered cell's axes, and its (112) is the (110) face of its parent diamond structure", "the far face of Si₃Ge, away from the interface, is capped with hydrogen, which the count of atoms includes"], "other_endings": [], "bonding": "shortest distance across 2.26 Å (Si–Ni, the film's atom first); contacts within 1.17 times their covalent radii and 0.7 Å of both atoms' shortest: Si–Ni 3.7 per nm² at 2.26–2.42 Å, Ge–Ni 1.2 per nm² at 2.34 Å, Si–Sc 6.1 per nm² at 2.61–3.11 Å, Si–Bi 3.7 per nm² at 2.73–2.88 Å, Ge–Sc 3.7 per nm² at 2.90–3.29 Å", "structure": {"cell_A": [[4.381, 6.195, 0.0], [-8.761, 6.195, 0.0], [0.0, 0.0, 60.48]], "symbols": "Sc Ni Bi Sc Ni Bi Sc Ni Bi Sc Ni Bi Sc Ni Bi Sc Ni Bi Sc Ni Bi Sc Ni Bi Sc Ni Bi Sc Ni Bi Sc Ni Bi Sc Ni Bi Sc Ni Bi Sc Ni Bi Sc Ni Bi Sc Ni Bi Sc Ni Bi Sc Ni Bi Sc Ni Bi Sc Ni Bi Sc Ni Bi Sc Ni Bi Sc Ni Bi Sc Ni Bi Sc Ni Bi Sc Ni Bi Sc Ni Bi Sc Ni Bi Sc Ni Bi Sc Ni Bi Sc Ni Bi Sc Ni Bi Sc Ni Bi Si Ge Si Si Si Ge Si Si Si Ge Si Si Si Ge Si Si Si Ge Si Si Si Ge Si Si Si Ge Si Si Si Ge Si Si Si Ge Si Si Si Ge Si Si Si Ge Si Si Si Ge Si Si H H H H Si Ge Si Si Si Ge Si Si Si Ge Si Si Si Ge Si Si Si Ge Si Si Si Ge Si Si Si Ge Si Si Si Ge Si Si Si Ge Si Si Si Ge Si Si Si Ge Si Si Si Ge Si Si H H H H", "substrate_atoms": 99, "positions_from_the_learned_potential_A": [[-4.38, 6.3, 7.0], [-2.19, 7.84, 7.07], [-4.38, 3.16, 6.69], [-2.19, 9.29, 9.02], [-4.38, 10.83, 9.06], [-2.19, 6.18, 9.1], [-4.38, 6.2, 11.26], [-2.19, 7.75, 11.27], [-4.38, 9.29, 11.25], [-2.19, 9.29, 13.44], [-4.38, 10.84, 13.44], [-2.19, 6.2, 13.44], [-0.0, 6.2, 15.63], [-2.19, 7.74, 15.63], [-4.38, 9.29, 15.63], [-2.19, 9.29, 17.82], [-4.38, 4.65, 17.82], [-2.19, 6.2, 17.82], [-4.38, 6.2, 20.01], [-2.19, 7.74, 20.01], [-0.0, 9.29, 20.01], [-2.19, 9.29, 22.2], [-4.38, 10.84, 22.2], [-2.19, 6.2, 22.2], [-4.37, 6.2, 24.34], [-2.19, 7.74, 24.35], [-4.4, 9.3, 24.35], [-2.25, 9.31, 26.46], [-4.38, 10.87, 26.51], [-2.22, 6.19, 26.56], [-4.34, 6.1, 28.97], [-2.31, 7.66, 28.69], [-4.34, 9.27, 28.69], [-0.0, 0.11, 7.0], [-6.57, 7.84, 7.07], [-4.38, 9.36, 6.69], [-6.57, 9.29, 9.02], [0.0, 4.64, 9.06], [-6.57, 6.18, 9.1], [0.0, 0.0, 11.26], [-6.57, 7.75, 11.27], [0.0, 3.1, 11.25], [2.19, 3.1, 13.44], [0.0, 4.65, 13.44], [-6.57, 6.2, 13.44], [-4.38, 6.2, 15.63], [-6.57, 7.74, 15.63], [-0.0, 3.1, 15.63], [2.19, 3.1, 17.82], [-4.38, 10.84, 17.82], [-6.57, 6.2, 17.82], [0.0, 0.0, 20.01], [-6.57, 7.74, 20.01], [-4.38, 9.29, 20.01], [2.19, 3.1, 22.2], [0.0, 4.65, 22.2], [-6.57, 6.2, 22.2], [4.36, 6.21, 24.41], [-6.58, 7.75, 24.35], [-0.0, 3.1, 24.39], [-6.55, 9.31, 26.53], [-0.01, 4.64, 26.6], [-6.5, 6.19, 26.52], [-8.59, 6.19, 28.69], [-6.42, 7.66, 28.64], [0.02, 3.04, 28.78], [-0.0, 6.3, 7.0], [-2.19, 1.65, 7.07], [0.0, 3.16, 6.69], [-2.19, 3.09, 9.02], [-4.38, 4.64, 9.06], [2.19, 6.18, 9.1], [0.0, 6.2, 11.26], [-2.19, 1.55, 11.27], [-4.38, 3.1, 11.25], [-2.19, 3.1, 13.44], [-4.38, 4.65, 13.44], [2.19, 6.2, 13.44], [4.38, 6.2, 15.63], [2.19, 7.74, 15.63], [-0.0, 9.29, 15.63], [-2.19, 3.1, 17.82], [-0.0, 4.65, 17.82], [2.19, 6.2, 17.82], [-0.0, 6.2, 20.01], [2.19, 7.74, 20.01], [-0.0, 3.1, 20.01], [-2.19, 3.1, 22.2], [-4.38, 4.65, 22.2], [2.19, 6.2, 22.2], [0.03, 6.19, 24.42], [2.19, 7.73, 24.42], [-4.37, 3.09, 24.38], [-2.16, 3.07, 26.59], [-4.36, 4.65, 26.51], [2.17, 6.23, 26.75], [-0.2, 6.05, 28.91], [2.07, 7.56, 29.37], [-0.12, 9.17, 28.51], [0.9, 6.7, 52.59], [-1.28, 1.32, 52.58], [0.9, 4.39, 52.56], [-1.31, 3.67, 52.56], [1.98, 3.62, 50.64], [-0.18, 7.5, 50.63], [-2.38, 4.39, 50.61], [-0.21, 0.57, 50.6], [-1.31, 3.61, 48.68], [0.9, 4.41, 48.67], [-1.28, 1.3, 48.65], [0.89, 6.76, 48.64], [-0.22, 0.52, 46.72], [-2.38, 4.4, 46.71], [-0.2, 7.49, 46.7], [1.98, 3.66, 46.68], [0.88, 6.72, 44.75], [-1.28, 1.31, 44.74], [0.9, 4.4, 44.73], [-1.3, 3.67, 44.72], [1.98, 3.63, 42.79], [-0.18, 7.51, 42.78], [-2.38, 4.41, 42.77], [-0.2, 0.58, 42.75], [-1.3, 3.64, 40.83], [0.92, 4.42, 40.81], [-1.28, 1.32, 40.8], [0.9, 6.78, 40.79], [-0.2, 0.55, 38.86], [-2.36, 4.43, 38.85], [-0.18, 7.52, 38.84], [2.0, 3.69, 38.83], [0.9, 6.75, 36.9], [-1.26, 1.34, 36.88], [0.93, 4.43, 36.87], [-1.28, 3.7, 36.86], [2.03, 3.63, 34.97], [-0.24, 7.54, 34.98], [-2.43, 4.46, 34.96], [-0.09, 0.58, 34.94], [-1.34, 3.7, 33.06], [0.89, 4.39, 33.05], [-1.28, 1.37, 33.14], [0.97, 6.74, 33.14], [-0.79, 0.61, 31.01], [-1.99, 4.55, 30.94], [0.41, 7.6, 31.1], [1.75, 3.46, 31.05], [0.15, 7.23, 53.77], [-0.49, 0.8, 53.79], [1.61, 3.85, 53.76], [-2.04, 4.2, 53.75], [-3.48, 9.8, 52.59], [-5.66, 4.42, 52.58], [-3.48, 7.48, 52.56], [-5.69, 6.77, 52.56], [-2.4, 6.71, 50.64], [-4.56, 10.6, 50.63], [-6.76, 7.49, 50.61], [-4.59, 3.67, 50.6], [-5.7, 6.71, 48.68], [-3.48, 7.5, 48.67], [-5.67, 4.39, 48.65], [-3.49, 9.86, 48.64], [-4.6, 3.61, 46.72], [-6.76, 7.5, 46.71], [-4.58, 10.59, 46.7], [-2.4, 6.76, 46.68], [-3.5, 9.82, 44.75], [-5.66, 4.41, 44.74], [-3.48, 7.5, 44.73], [-5.68, 6.76, 44.72], [-2.4, 6.73, 42.79], [-4.56, 10.61, 42.78], [-6.76, 7.5, 42.77], [-4.58, 3.67, 42.75], [-5.68, 6.73, 40.83], [-3.46, 7.52, 40.81], [-5.66, 4.41, 40.8], [-3.48, 9.88, 40.79], [-4.58, 3.64, 38.86], [-6.74, 7.53, 38.85], [-4.56, 10.62, 38.84], [-2.38, 6.79, 38.83], [-3.48, 9.85, 36.9], [-5.64, 4.44, 36.88], [-3.46, 7.53, 36.87], [-5.66, 6.79, 36.86], [-2.47, 6.78, 34.89], [-4.5, 10.61, 34.88], [-6.66, 7.51, 34.88], [-4.62, 3.7, 34.87], [-5.68, 6.74, 32.85], [-3.4, 7.54, 32.78], [-5.65, 4.44, 32.88], [-3.5, 9.92, 32.79], [-4.23, 3.76, 31.11], [-6.98, 7.26, 30.89], [-4.9, 10.64, 31.01], [-2.01, 6.99, 30.82], [-4.23, 10.33, 53.77], [-4.88, 3.9, 53.79], [-2.77, 6.95, 53.76], [-6.42, 7.3, 53.75]], "relaxed_positions_A": [[-4.38, 6.3, 7.0], [-2.19, 7.84, 7.07], [-4.38, 3.16, 6.69], [-2.19, 9.29, 9.02], [-4.38, 10.83, 9.06], [-2.19, 6.18, 9.1], [-4.38, 6.2, 11.26], [-2.19, 7.75, 11.27], [-4.38, 9.29, 11.25], [-2.19, 9.29, 13.44], [-4.38, 10.84, 13.44], [-2.19, 6.2, 13.44], [0.0, 6.2, 15.63], [-2.19, 7.74, 15.63], [-4.38, 9.29, 15.63], [-2.19, 9.29, 17.82], [-4.38, 4.65, 17.82], [-2.19, 6.2, 17.82], [-4.38, 6.2, 20.01], [-2.19, 7.74, 20.01], [0.0, 9.29, 20.01], [-2.19, 9.29, 22.2], [-4.38, 10.84, 22.2], [-2.19, 6.2, 22.2], [-4.37, 6.18, 24.35], [-2.19, 7.73, 24.36], [-4.39, 9.28, 24.34], [-2.25, 9.29, 26.46], [-4.38, 10.84, 26.54], [-2.22, 6.17, 26.55], [-4.3, 6.09, 28.98], [-2.3, 7.66, 28.68], [-4.35, 9.22, 28.67], [-0.0, 0.11, 7.0], [-6.57, 7.84, 7.07], [-4.38, 9.36, 6.69], [-6.57, 9.29, 9.02], [0.0, 4.64, 9.06], [-6.57, 6.18, 9.1], [0.0, 0.0, 11.26], [-6.57, 7.75, 11.27], [0.0, 3.1, 11.25], [2.19, 3.1, 13.44], [0.0, 4.65, 13.44], [-6.57, 6.2, 13.44], [-4.38, 6.2, 15.63], [-6.57, 7.74, 15.63], [0.0, 3.1, 15.63], [2.19, 3.1, 17.82], [-4.38, 10.84, 17.82], [-6.57, 6.2, 17.82], [0.0, 0.0, 20.01], [-6.57, 7.74, 20.01], [-4.38, 9.29, 20.01], [2.19, 3.1, 22.2], [0.0, 4.65, 22.2], [-6.57, 6.2, 22.2], [4.36, 6.19, 24.41], [-6.58, 7.74, 24.36], [-0.0, 3.09, 24.39], [-6.54, 9.28, 26.52], [-0.02, 4.61, 26.62], [-6.49, 6.16, 26.51], [-8.58, 6.14, 28.71], [-6.42, 7.6, 28.63], [0.09, 2.99, 28.74], [-0.0, 6.3, 7.0], [-2.19, 1.65, 7.07], [0.0, 3.16, 6.69], [-2.19, 3.09, 9.02], [-4.38, 4.64, 9.06], [2.19, 6.18, 9.1], [0.0, 6.2, 11.26], [-2.19, 1.55, 11.27], [-4.38, 3.1, 11.25], [-2.19, 3.1, 13.44], [-4.38, 4.65, 13.44], [2.19, 6.2, 13.44], [4.38, 6.2, 15.63], [2.19, 7.74, 15.63], [0.0, 9.29, 15.63], [-2.19, 3.1, 17.82], [0.0, 4.65, 17.82], [2.19, 6.2, 17.82], [0.0, 6.2, 20.01], [2.19, 7.74, 20.01], [0.0, 3.1, 20.01], [-2.19, 3.1, 22.2], [-4.38, 4.65, 22.2], [2.19, 6.2, 22.2], [0.02, 6.18, 24.42], [2.19, 7.73, 24.43], [-4.36, 3.07, 24.37], [-2.16, 3.09, 26.61], [-4.35, 4.6, 26.54], [2.16, 6.2, 26.74], [-0.3, 5.98, 28.99], [2.08, 7.59, 29.36], [-0.13, 9.13, 28.52], [0.9, 6.77, 52.61], [-1.28, 1.39, 52.59], [0.9, 4.46, 52.58], [-1.31, 3.74, 52.57], [1.98, 3.69, 50.65], [-0.18, 7.57, 50.65], [-2.38, 4.46, 50.63], [-0.21, 0.64, 50.62], [-1.32, 3.68, 48.7], [0.9, 4.48, 48.68], [-1.29, 1.37, 48.67], [0.89, 6.83, 48.65], [-0.22, 0.59, 46.74], [-2.38, 4.47, 46.72], [-0.2, 7.56, 46.71], [1.98, 3.73, 46.7], [0.88, 6.79, 44.77], [-1.28, 1.38, 44.76], [0.9, 4.47, 44.75], [-1.3, 3.74, 44.74], [1.98, 3.7, 42.81], [-0.18, 7.58, 42.8], [-2.38, 4.48, 42.79], [-0.2, 0.65, 42.77], [-1.3, 3.71, 40.84], [0.92, 4.49, 40.83], [-1.28, 1.39, 40.82], [0.9, 6.85, 40.81], [-0.2, 0.62, 38.88], [-2.36, 4.5, 38.87], [-0.18, 7.59, 38.86], [2.0, 3.76, 38.84], [0.9, 6.82, 36.91], [-1.26, 1.41, 36.9], [0.92, 4.5, 36.89], [-1.28, 3.77, 36.88], [2.03, 3.69, 34.98], [-0.25, 7.6, 35.0], [-2.43, 4.52, 34.96], [-0.08, 0.66, 34.97], [-1.36, 3.79, 33.03], [0.88, 4.47, 33.07], [-1.26, 1.45, 33.15], [0.98, 6.81, 33.17], [-0.78, 0.67, 31.02], [-2.04, 4.66, 30.9], [0.43, 7.66, 31.11], [1.71, 3.52, 31.06], [0.15, 7.3, 53.79], [-0.5, 0.87, 53.8], [1.61, 3.92, 53.78], [-2.04, 4.27, 53.76], [-3.48, 9.87, 52.61], [-5.66, 4.49, 52.59], [-3.48, 7.55, 52.58], [-5.69, 6.84, 52.57], [-2.41, 6.78, 50.65], [-4.56, 10.67, 50.65], [-6.76, 7.56, 50.63], [-4.59, 3.74, 50.62], [-5.7, 6.78, 48.7], [-3.48, 7.57, 48.68], [-5.67, 4.46, 48.67], [-3.49, 9.93, 48.65], [-4.6, 3.68, 46.74], [-6.76, 7.57, 46.72], [-4.58, 10.66, 46.71], [-2.4, 6.83, 46.7], [-3.5, 9.89, 44.77], [-5.66, 4.48, 44.76], [-3.48, 7.57, 44.75], [-5.68, 6.83, 44.74], [-2.4, 6.8, 42.81], [-4.56, 10.68, 42.8], [-6.76, 7.57, 42.79], [-4.58, 3.74, 42.77], [-5.68, 6.8, 40.84], [-3.46, 7.59, 40.83], [-5.66, 4.48, 40.82], [-3.48, 9.95, 40.81], [-4.58, 3.71, 38.88], [-6.74, 7.6, 38.87], [-4.56, 10.69, 38.86], [-2.38, 6.86, 38.84], [-3.48, 9.92, 36.91], [-5.64, 4.51, 36.9], [-3.46, 7.6, 36.89], [-5.66, 6.86, 36.88], [-2.47, 6.84, 34.9], [-4.51, 10.69, 34.91], [-6.64, 7.58, 34.89], [-4.63, 3.75, 34.89], [-5.68, 6.8, 32.85], [-3.39, 7.62, 32.79], [-5.67, 4.49, 32.89], [-3.54, 9.98, 32.83], [-4.27, 3.8, 31.09], [-6.97, 7.32, 30.88], [-4.92, 10.68, 31.01], [-2.0, 7.09, 30.85], [-4.23, 10.4, 53.79], [-4.88, 3.97, 53.8], [-2.77, 7.02, 53.78], [-6.42, 7.37, 53.76]], "largest_force_eV_per_A": 0.03}, "notes_on_the_results": {"warnings": ["Alone, the slab of Si₃Ge has states deep in its gap, as a face that isn't fully reconstructed does. Its bare levels, the dipole and the work may therefore be far from a real surface's, and so may the line-up where the crystals hardly bond."]}, "run_times": ["structure search with the learned potential PET-MAD and D3 (203 atoms): 375 s on 16 vCPUs (AMD EPYC).", "r²SCAN+rVV10 potentials and edges of a bulk crystal in our DFT code, 2 runs (3 to 4 atoms): 4 to 10 s each on 16 vCPUs (AMD EPYC).", "HSE06 band edges of a bulk crystal in our DFT code, 2 runs (3 to 4 atoms): 7 s each on 16 vCPUs (AMD EPYC).", "r²SCAN+rVV10 relaxation of a slab in our DFT code, 3 runs (99 to 203 atoms): 96 to 608 s each on 16 vCPUs (AMD EPYC, Intel Xeon).", "r²SCAN+rVV10 single point of a slab in our DFT code, 3 runs (99 to 203 atoms): 84 to 344 s each on 16 vCPUs (AMD EPYC, Intel Xeon)."]}